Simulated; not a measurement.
{"material": "amorphous As₃₂Ga₁₅Se₅₃", "family": "chalcogenide glasses", "design": {"Ge": 0, "As": 32, "Sb": 0, "Si": 0, "Ga": 15, "chalcogens": {"Se": 100}}, "nominal_atomic_percent": {"As": 32, "Ga": 15, "Se": 53.0}, "method": "One small cell of this glass, which a learned potential quenched from the melt. r²SCAN-D3 in the DFT code relaxed the atoms without spin, in a cell whose volume the potential had set, and HSE06 was run on the result. A gap lies between a cell's highest filled and lowest empty levels at Γ. The gap without tail states leaves about four orbitals per hundred atoms out of each band. The formation energy is from the elements' crystals, with no correction. The quench is many orders of magnitude faster than any real melt's, and the glass has no hydrogen or pores, so a deposited film may be denser or lighter. This composition may crystallise or unmix when it is really melted. In tests r²SCAN-D3 lowered the potential's resting cells by 20 to 75 meV/atom, so the potential's structures are approximate.", "check_against_measurements": "None of these values has been checked against measurements.", "atoms_in_the_cell": {"As": 26, "Ga": 12, "Se": 43}, "shows_crystalline_order": false, "formation_energy_ev_per_atom": -0.216, "r2scan_gap_ev": 0.878, "r2scan_gap_without_tail_states_ev": 1.458, "hse06_gap_ev": 1.329, "hse06_gap_without_tail_states_ev": 1.949, "relaxation": {"converged": true, "steps": 11, "energy_change_ev": -1.793, "largest_force_left_ev_per_angstrom": 0.046}, "structure_from_the_learned_potential": {"cubic_cell_side_angstrom": 13.184, "positions_angstrom": {"As": [[0.593, 10.681, 1.083], [3.619, 10.882, 12.174], [2.876, 4.726, 1.055], [9.586, 2.875, 4.732], [12.019, 7.752, 3.5], [8.764, 0.515, 5.256], [2.735, 2.908, 12.503], [10.765, 7.049, 5.586], [7.61, 6.764, 10.838], [10.535, 2.863, 0.665], [11.367, 2.256, 3.067], [4.225, 6.357, 12.949], [8.283, 0.365, 7.772], [10.094, 9.428, 9.847], [4.749, 9.403, 5.188], [6.481, 5.514, 4.753], [5.056, 12.695, 13.161], [8.169, 5.355, 1.012], [1.337, 11.8, 12.164], [1.343, 12.859, 8.407], [5.3, 11.411, 6.581], [6.044, 11.185, 1.725], [9.366, 10.259, 4.551], [2.253, 7.881, 12.767], [0.634, 0.689, 6.202], [0.029, 4.451, 11.711]], "Ga": [[4.653, 1.285, 5.657], [12.737, 4.154, 5.778], [8.71, 12.433, 12.325], [6.389, 10.32, 9.782], [5.941, 3.828, 8.076], [4.942, 7.371, 7.656], [11.182, 0.858, 10.279], [2.428, 12.573, 2.807], [1.431, 7.565, 5.652], [0.419, 9.966, 10.654], [8.173, 2.749, 11.304], [3.107, 4.411, 5.552]], "Se": [[13.147, 10.896, 8.425], [8.275, 10.1, 11.385], [10.359, 12.666, 8.478], [0.115, 12.725, 2.241], [12.739, 4.167, 3.399], [8.192, 12.212, 1.515], [10.642, 12.342, 4.751], [7.462, 10.985, 7.639], [4.592, 3.132, 4.227], [6.097, 12.733, 4.719], [9.201, 7.22, 9.12], [1.474, 2.977, 6.755], [2.779, 10.305, 2.074], [0.406, 2.521, 13.085], [2.672, 12.922, 5.251], [2.503, 6.161, 4.113], [8.474, 5.695, 3.389], [8.031, 2.866, 0.728], [12.77, 6.409, 6.91], [5.059, 7.523, 1.735], [11.023, 12.965, 12.412], [6.56, 4.467, 10.444], [6.568, 7.894, 5.918], [2.196, 4.352, 10.659], [10.878, 2.988, 6.71], [0.265, 9.318, 4.526], [3.902, 5.198, 7.749], [3.112, 8.874, 6.988], [5.158, 1.57, 7.96], [7.317, 0.566, 10.89], [10.326, 3.101, 10.385], [3.82, 0.862, 1.515], [10.444, 9.333, 2.596], [0.349, 1.315, 9.805], [10.475, 9.238, 6.457], [1.903, 8.019, 10.429], [6.356, 9.086, 0.519], [7.65, 4.554, 6.582], [5.602, 7.957, 9.936], [10.542, 5.289, 0.609], [4.362, 11.585, 9.984], [11.59, 8.9, 11.595], [0.794, 5.973, 0.457]]}}, "structure_relaxed_by_dft": {"cubic_cell_side_angstrom": 13.184, "positions_angstrom": {"As": [[0.652, 10.736, 0.998], [3.673, 10.6, 12.3], [2.819, 4.916, 1.067], [9.504, 2.451, 4.764], [12.386, 7.87, 3.347], [9.065, 0.001, 5.107], [2.784, 3.083, 12.513], [10.965, 6.778, 5.142], [7.566, 6.702, 10.766], [10.674, 3.054, 0.813], [11.366, 2.124, 3.129], [4.188, 6.49, 12.899], [8.443, 0.198, 7.605], [10.116, 9.461, 9.832], [4.554, 9.559, 5.235], [6.148, 5.48, 4.721], [5.22, 12.273, 0.122], [8.077, 5.41, 1.045], [1.544, 11.786, 12.095], [1.308, 12.925, 8.333], [5.223, 11.582, 6.595], [6.208, 10.863, 1.917], [9.591, 10.218, 4.412], [2.292, 8.116, 12.662], [0.556, 0.783, 6.108], [0.047, 4.718, 11.718]], "Ga": [[4.586, 1.395, 5.692], [12.592, 4.059, 5.924], [8.618, 12.545, 12.343], [6.427, 10.383, 9.739], [5.828, 3.871, 8.03], [4.856, 7.421, 7.599], [11.104, 0.917, 10.272], [2.481, 12.658, 2.689], [1.344, 7.72, 5.798], [0.548, 10.132, 10.529], [8.3, 2.723, 11.18], [2.953, 4.415, 5.554]], "Se": [[0.087, 10.851, 8.271], [8.24, 10.141, 11.335], [10.448, 12.553, 8.493], [0.198, 12.842, 2.093], [12.745, 4.043, 3.549], [8.269, 12.002, 1.517], [11.125, 11.981, 4.991], [7.438, 10.998, 7.523], [4.444, 3.189, 4.162], [5.948, 12.866, 4.743], [9.404, 7.008, 9.362], [1.391, 3.0, 6.914], [2.767, 10.331, 2.146], [0.423, 2.674, 12.952], [2.614, 13.053, 5.202], [2.369, 6.273, 4.246], [8.202, 5.429, 3.455], [8.212, 2.925, 0.601], [12.661, 6.384, 6.87], [5.077, 7.376, 1.776], [10.86, 0.054, 12.53], [6.576, 4.415, 10.403], [6.384, 8.047, 5.848], [2.179, 4.516, 10.674], [10.71, 2.927, 6.796], [0.266, 9.503, 4.702], [3.836, 5.279, 7.756], [3.041, 8.998, 7.143], [4.899, 1.693, 8.03], [7.209, 0.66, 10.895], [10.375, 3.218, 10.256], [4.13, 0.725, 1.47], [10.55, 9.118, 2.501], [0.294, 1.191, 9.887], [10.099, 8.708, 6.213], [1.809, 8.017, 10.373], [6.733, 8.752, 0.786], [7.5, 4.755, 6.565], [5.633, 7.985, 9.824], [10.459, 5.529, 1.072], [4.324, 11.386, 10.04], [11.625, 9.334, 11.593], [0.776, 6.069, 0.498]]}}, "run_times": ["a learned potential's quench at 0.5 K/ps in LAMMPS, 4 melts to a run, 4 runs (400 atoms): 7,594 to 7,776 s each on 4 vCPUs (AMD EPYC).", "a learned potential's quench of 6 small cells in LAMMPS (81 atoms): 221 s on 4 vCPUs (AMD EPYC).", "r²SCAN-D3 relaxation, 6 runs (81 atoms): 70 to 388 s each on 16 vCPUs (AMD EPYC, Intel Xeon).", "r²SCAN-D3 single point, 6 runs (81 atoms): 8 to 23 s each on 16 vCPUs (AMD EPYC, Intel Xeon).", "HSE06 single point, 6 runs (81 atoms): 28 to 56 s each on 16 vCPUs (AMD EPYC, Intel Xeon)."]}